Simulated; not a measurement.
{"title": "Ordered monolayers of R–PO(OH)₂ (R = octyl) on bare RuAl(110)", "method": "Plane-wave PAW DFT in VASP 6.6.1, at 0 K with no vibrations. rev-vdW-DF2 relaxed the structures, and r²SCAN+rVV10, optB88-vdW and BEEF-vdW are single points on those. The three vdW-DFs use VASP's recommended PAW datasets at 500 eV, and r²SCAN+rVV10 harder ones at 600 eV. The single points have real-space projectors, a dipole correction and on a metal a finer mesh of k-points than the relaxations. Smearing is Gaussian, of 0.15 eV on a metal and otherwise 0.03, and energies are extrapolated to none. At each density, rigid molecules with extended chains were packed from random starts, the learned potential PET-MAD-S with D3 relaxed and varied the best of those, and DFT relaxed the lowest few. The free molecule is the lowest of up to four conformers, with its chain extended. Where a layer seemed to lie too high it had a further start, which was built from a like layer with another tail or on a like face, or came from a longer search on the potential.", "known_errors": "This kind of calculation missed our marks against measured monolayers, each of which was compared at its measured density, or else at the one with the lowest energy per molecule. For 33 layers the change of work function was off by 0.5 to 0.6 eV (69 to 87%, by the functional), mostly too negative, which is about as poor as guessing one value. Only 8 of those were measured from a clean face, and there rev-vdW-DF2 was off by 0.4 eV (56%). The tilts of 22 were off by 23° (109%), mostly too large. The thicknesses of 13 were off by 18%, and the densities of 18 by 19%, both mostly too small. The energies are unchecked. A second, harder search of 55 random layers found a packing over 0.1 eV lower for 3 of them, by up to 0.3 eV (16%). It moved their changes of work function, which depend strongly on the packing, by about 0.14 eV (12%) on average, and by up to 1.6 eV. Finer k-points moved 16 layers' energies by at most 0.02 eV (0.3% on average). The layer is a perfect crystal with at most three molecules in its cell, on a flat face. So small a cell can space the heads unevenly, which overstates a layer's crowding. A real layer has disordered chains, domains and pinholes, and may rebuild the face, as thiolates do on Cu, Ag and Au by binding adatoms. The search started from the stated form of the head, with acidic protons free to move, so another form may be lower. No barrier to forming the layer, or to its falling apart, was calculated. The energies leave out the entropy that a gas loses on binding, and any solvent, so they don't by themselves say which density forms. ", "face": {"name": "bare RuAl(110)", "made": "The slab was cut from the bulk crystal, with 4 atomic layers. The lowest 2 are held at the bulk's places. It keeps the lattice constants of r²SCAN+rVV10, and was relaxed again in each layer's own cell.", "caveat": "In r²SCAN+rVV10 this slab is slightly lower with weak magnetic moments, which may be an artefact of the functional."}, "molecule": {"formula": "C₈H₁₉O₃P", "smiles": "OP(=O)(O)CCCCCCCC", "R": "octyl"}, "equation": "R–PO(OH)₂ → RPO₃* + H₂", "notation": "* marks what is on the face, and a negative energy is downhill from the clean face and the gas. A tilt is from the face's normal, and the thickness runs from the clean face's highest atom to each molecule's highest, both other than H, and is averaged over the cell's molecules. The change of work function is that of the vacuum level over the face, against that under the slab.", "layers": [{"molecules_per_nm²": 3.99, "area_per_molecule_Å²": 25.1, "molecules_in_the_cell": 1, "k_points": "9×9", "energy_of_the_equation_per_molecule_eV": {"rev-vdW-DF2": -2.41, "r²SCAN+rVV10": -2.43, "optB88-vdW": -2.83, "BEEF-vdW": -1.9}, "energy_per_area_in_rev-vdW-DF2_eV_per_nm²": -9.6, "change_of_work_function_eV": {"rev-vdW-DF2": -1.34, "r²SCAN+rVV10": -1.32, "optB88-vdW": -1.28, "BEEF-vdW": -1.17}, "work_function_of_the_clean_slab_eV": {"rev-vdW-DF2": 4.96, "r²SCAN+rVV10": 4.81, "optB88-vdW": 4.92, "BEEF-vdW": 4.91}, "tilt_of_each_tail_degrees": [45], "thickness_Å": 10.2, "gauche_bonds_within_the_cell's_tails": 0, "each_molecule's_bonds_to_the_face_Å": ["O–Al 1.89, O–Al 1.93, O–Ru 2.19, O–Ru 2.37"], "packings_relaxed_with_the_potential": 80, "DFT's_other_packings_above_it_eV_per_molecule": [0.13, 0.15]}, {"molecules_per_nm²": 3.19, "area_per_molecule_Å²": 31.3, "molecules_in_the_cell": 2, "k_points": "4×8", "energy_of_the_equation_per_molecule_eV": {"rev-vdW-DF2": -3.15, "r²SCAN+rVV10": -3.22, "optB88-vdW": -3.69, "BEEF-vdW": -2.68}, "energy_per_area_in_rev-vdW-DF2_eV_per_nm²": -10.0, "change_of_work_function_eV": {"rev-vdW-DF2": -1.19, "r²SCAN+rVV10": -1.22, "optB88-vdW": -1.16, "BEEF-vdW": -1.1}, "work_function_of_the_clean_slab_eV": {"rev-vdW-DF2": 4.96, "r²SCAN+rVV10": 4.82, "optB88-vdW": 4.92, "BEEF-vdW": 4.91}, "tilt_of_each_tail_degrees": [56, 57], "thickness_Å": 9.0, "gauche_bonds_within_the_cell's_tails": 0, "each_molecule's_bonds_to_the_face_Å": ["O–Al 1.80, O–Al 1.80, O–Al 1.86", "O–Al 1.83, O–Al 1.84, O–Al 1.87, O–Ru 2.24"], "packings_relaxed_with_the_potential": 80, "DFT's_other_packings_above_it_eV_per_molecule": [0.82, 0.89], "doubts": ["Some of these results are doubtful; see the notes after them."], "notes_on_the_results": {"doubts": ["The molecules have pulled 1 Al a cell out of the face, so they may go on to etch it."]}}], "between_the_densities": {"molecules_per_nm²_with_the_lowest_energy_per_molecule": {"rev-vdW-DF2": 3.19, "r²SCAN+rVV10": 3.19, "optB88-vdW": 3.19, "BEEF-vdW": 3.19}, "one_density_is_within_0.05_eV_of_the_lowest_in_every_method": true, "energy_of_each_added_molecule_eV": {"from 3.19 to 3.99 per nm²": {"rev-vdW-DF2": 0.5, "r²SCAN+rVV10": 0.7, "optB88-vdW": 0.6, "BEEF-vdW": 1.2}}, "note": "An added molecule's energy is a small difference between two layers, which magnifies their errors several times."}, "structure_of_one_layer": {"molecules_per_nm²": 3.19, "cell_Å": [[-8.93, 8.42, 0.0], [-2.977, -4.21, 0.0], [0.0, 0.0, 36.0]], "atoms_Å": ["Ru -2.98 2.10 1.00 held", "Al -4.47 4.21 1.00 held", "Ru -5.95 4.21 3.10 held", "Al -7.44 2.10 3.10 held", "Ru -8.95 2.05 5.25", "Al -7.50 4.17 5.11", "Ru -8.88 4.32 7.27", "Al -7.45 6.51 7.39", "Ru -8.93 6.31 1.00 held", "Al -1.49 0.00 1.00 held", "Ru -2.98 0.00 3.10 held", "Al -4.47 -2.10 3.10 held", "Ru -2.98 2.11 5.21", "Al -4.48 -0.02 5.23", "Ru -4.39 -1.94 7.29", "Al -4.29 2.18 7.33", "Ru -2.98 -2.10 1.00 held", "Al -4.47 0.00 1.00 held", "Ru -5.95 0.00 3.10 held", "Al -4.47 2.10 3.10 held", "Ru -5.93 2.10 5.34", "Al -4.46 4.22 5.21", "Ru -6.25 4.27 7.26", "Al -7.51 2.01 7.46", "Ru -8.93 2.10 1.00 held", "Al -10.42 4.21 1.00 held", "Ru 0.00 0.00 3.10 held", "Al -1.49 -2.10 3.10 held", "Ru -2.91 -2.10 5.21", "Al -1.48 0.03 5.16", "Ru -2.94 0.08 7.29", "Al -4.61 -2.00 9.76", "Ru -5.95 2.10 1.00 held", "Al -7.44 4.21 1.00 held", "Ru -8.93 4.21 3.10 held", "Al -7.44 6.31 3.10 held", "Ru -8.98 6.32 5.26", "Al -10.41 4.17 5.18", "Ru -3.01 -4.03 7.25", "Al -1.46 -2.04 7.73", "O -1.14 -1.41 9.45", "P -1.90 -0.84 10.67", "O -3.26 -1.53 10.86", "O -2.11 0.69 10.60", "C -0.88 -1.23 12.10", "C -0.88 -2.73 12.40", "C 0.12 -3.13 13.49", "C -0.01 -4.60 13.90", "C 0.99 -5.02 14.98", "C 0.82 -6.48 15.42", "C 1.85 -6.93 16.45", "C 1.67 -8.38 16.89", "H -1.24 -0.65 12.96", "H 0.14 -0.87 11.85", "H -1.90 -3.03 12.71", "H -0.66 -3.30 11.48", "H 1.15 -2.93 13.14", "H -0.03 -2.49 14.38", "H 0.12 -5.24 13.00", "H -1.04 -4.79 14.25", "H 2.02 -4.87 14.61", "H 0.87 -4.36 15.86", "H -0.20 -6.62 15.83", "H 0.88 -7.14 14.53", "H 1.80 -6.26 17.33", "H 2.87 -6.79 16.02", "H 2.44 -8.68 17.61", "H 0.68 -8.53 17.36", "H 1.73 -9.06 16.03", "O -7.83 -0.94 8.69", "P -7.09 -0.02 9.74", "O -6.81 1.34 9.06", "O -5.83 -0.74 10.25", "C -8.24 0.20 11.11", "C -8.59 -1.13 11.80", "C -7.56 -1.61 12.83", "C -7.80 -3.06 13.24", "C -6.75 -3.59 14.23", "C -6.92 -5.08 14.55", "C -5.89 -5.61 15.54", "C -6.05 -7.09 15.85", "H -9.13 0.67 10.66", "H -7.80 0.93 11.81", "H -9.57 -1.01 12.29", "H -8.72 -1.90 11.03", "H -6.54 -1.53 12.41", "H -7.58 -0.95 13.72", "H -7.79 -3.70 12.34", "H -8.81 -3.17 13.69", "H -5.75 -3.41 13.81", "H -6.79 -3.00 15.17", "H -7.94 -5.25 14.96", "H -6.87 -5.66 13.61", "H -5.95 -5.03 16.48", "H -4.87 -5.42 15.14", "H -5.27 -7.46 16.53", "H -7.03 -7.30 16.31", "H -6.00 -7.69 14.92"]}, "run_times": ["rev-vdW-DF2 relaxation of a molecule in VASP, with the learned potential PET-MAD-S choosing the steps, 4 runs (31 atoms): 406 to 775 s each on 32 vCPUs (AMD EPYC).", "single points of a molecule in VASP, in rev-vdW-DF2, optB88-vdW, BEEF-vdW (31 atoms): 419 s on 32 vCPUs (AMD EPYC).", "single points of a molecule in VASP, in r²SCAN+rVV10 (31 atoms): 472 s on 32 vCPUs (AMD EPYC).", "rev-vdW-DF2 relaxation of a molecule in VASP, with the learned potential PET-MAD-S choosing the steps (2 atoms): 160 s on 8 vCPUs (AMD EPYC).", "single points of a molecule in VASP, in rev-vdW-DF2, optB88-vdW, BEEF-vdW (2 atoms): 206 s on 8 vCPUs (AMD EPYC).", "single points of a molecule in VASP, in r²SCAN+rVV10 (2 atoms): 183 s on 8 vCPUs (AMD EPYC).", "search over packings with the learned potential PET-MAD-S and D3 (45 atoms): 170 s on 16 vCPUs (AMD EPYC).", "rev-vdW-DF2 relaxation in VASP, with the learned potential PET-MAD-S choosing the steps, 8 runs (16 to 45 atoms): 438 to 2,937 s each on 16 vCPUs (AMD EPYC, Intel Xeon).", "single points in VASP, in rev-vdW-DF2, optB88-vdW, BEEF-vdW, 3 runs (16 to 45 atoms): 1,277 to 4,123 s each on 16 vCPUs (AMD EPYC, Intel Xeon).", "single points in VASP, in r²SCAN+rVV10, 4 runs (16 to 98 atoms): 1,378 to 4,471 s each on 32 vCPUs (AMD EPYC, Intel Xeon).", "single points in VASP, in rev-vdW-DF2, with spin (45 atoms): 1,211 s on 16 vCPUs (Intel Xeon).", "search over packings with the learned potential PET-MAD-S and D3, 2 runs (98 atoms): 571 to 1,016 s each on 32 vCPUs (AMD EPYC).", "rev-vdW-DF2 relaxation in VASP, with the learned potential PET-MAD-S choosing the steps, 4 runs (98 atoms): 1,711 to 3,614 s each on 32 vCPUs (AMD EPYC, Intel Xeon).", "single points in VASP, in rev-vdW-DF2, optB88-vdW, BEEF-vdW (98 atoms): 4,248 s on 32 vCPUs (Intel Xeon).", "single points in VASP, in rev-vdW-DF2, with spin (98 atoms): 1,282 s on 32 vCPUs (Intel Xeon)."]}